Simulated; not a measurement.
{"series": "Adsorption of the hydrides of Si, P, S and Cl on bare monoclinic WO₃(001)", "what_changes": "the element", "about": "These values are gathered from the members' own records, and the series may have further members that aren't given here. A pair of members is compared in the methods that have both. The methods disagree on it if two put it in opposite orders, each by more than any stated margin, and it's otherwise too close to tell if one is within that margin. Signs are counted likewise. A percentage is null where the mean size is within the margin. Agreement between methods doesn't show that they're right.", "quantities": [{"quantity": "adsorption energy, in eV", "methods_and_checks": ["Plane-wave PAW DFT, with one adsorbate in a periodic slab's cell. A learned potential proposed the poses, r²SCAN+rVV10 relaxed the best, and the other functionals took its lowest structure, which they relaxed again on metals and left as it was elsewhere, so another form may be lower in them. Each value is for the lowest structure found in which the adsorbate stays whole, counted from the clean slab and the free adsorbate, and is negative for binding. A member that reacted in every start, or in effect in its lowest structure, is missing. Reactions weren't searched for and no barrier was calculated, so a member with no remark on a lower product may be only metastable too. Members can also differ in their cell, as each one's coverage shows, and unlike surfaces in their slab's thickness and in how fully they're ended."], "members": [{"member": "SiH4", "note": "0.9 per nm²; H partly bonded to the surface's W at 2.26 Å; the search also met a lower product of a reaction, at -1.74 eV in r²SCAN+rVV10; that product may have a partly filled band, so its energy may depend more than usual on the coverage; its class is unchecked against measurements; its own record has a doubt", "r²SCAN+rVV10": -0.49, "rev-vdW-DF2": -0.4, "RPBE-D3": -0.42, "HSE06-D3": -0.54, "ωB97M-V": -0.48}, {"member": "PH3", "note": "0.9 per nm²; P bonded to the surface's W at 2.83 Å; its class is unchecked against measurements", "r²SCAN+rVV10": -0.9, "rev-vdW-DF2": -0.78, "RPBE-D3": -0.65, "HSE06-D3": -0.88, "ωB97M-V": -0.83}, {"member": "H2S", "note": "0.9 per nm²; S bonded to the surface's W at 2.82 Å, hydrogen-bonded; its class is unchecked against measurements", "r²SCAN+rVV10": -0.88, "rev-vdW-DF2": -0.78, "RPBE-D3": -0.69, "HSE06-D3": -0.9, "ωB97M-V": -0.79}, {"member": "HCl", "note": "0.9 per nm²; Cl bonded to the surface's W at 2.84 Å, hydrogen-bonded; its class is unchecked against measurements", "r²SCAN+rVV10": -0.65, "rev-vdW-DF2": -0.54, "RPBE-D3": -0.38, "HSE06-D3": -0.56, "ωB97M-V": -0.53}], "agreement": {"margin": 0.05, "all methods": {"on_each_member's_sign": {"agree": 4, "disagree": 0}, "on_each_pair's_order": {"agree": 4, "disagree": 0, "too_close_to_tell": 2}}, "rev-vdW-DF2 against r²SCAN+rVV10": {"on_each_member's_sign": {"agree": 4, "disagree": 0}, "on_each_pair's_order": {"agree": 5, "disagree": 0, "too_close_to_tell": 1}, "mean_difference": 0.105, "mean_absolute_difference_as_percent_of_the_mean_size": 14.4, "mean_absolute_difference_in_changes_between_members_as_percent_of_their_mean_size": 6.8}, "RPBE-D3 against r²SCAN+rVV10": {"on_each_member's_sign": {"agree": 4, "disagree": 0}, "on_each_pair's_order": {"agree": 4, "disagree": 0, "too_close_to_tell": 2}, "mean_difference": 0.195, "mean_absolute_difference_as_percent_of_the_mean_size": 26.7, "mean_absolute_difference_in_changes_between_members_as_percent_of_their_mean_size": 45.2}, "HSE06-D3 against r²SCAN+rVV10": {"on_each_member's_sign": {"agree": 4, "disagree": 0}, "on_each_pair's_order": {"agree": 4, "disagree": 0, "too_close_to_tell": 2}, "mean_difference": 0.01, "mean_absolute_difference_as_percent_of_the_mean_size": 6.2, "mean_absolute_difference_in_changes_between_members_as_percent_of_their_mean_size": 31.5}, "ωB97M-V against r²SCAN+rVV10": {"on_each_member's_sign": {"agree": 4, "disagree": 0}, "on_each_pair's_order": {"agree": 4, "disagree": 0, "too_close_to_tell": 2}, "mean_difference": 0.0725, "mean_absolute_difference_as_percent_of_the_mean_size": 9.9, "mean_absolute_difference_in_changes_between_members_as_percent_of_their_mean_size": 24.0}}}]}